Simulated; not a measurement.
{"series": "Wet etching by HF with H₃PO₄, with 3 further water molecules: Si–NHSiH₃, with NH₂ or OSiH₃ on the centre", "what_changes": "the number of OSiH₃ groups on the centre", "about": "These values are gathered from the members' own records, and the series may have further members that aren't given here. A pair of members is compared in the methods that have both. The methods disagree on it if two put it in opposite orders, each by more than any stated margin, and it's otherwise too close to tell if one is within that margin. Signs are counted likewise. A percentage is null where the mean size is within the margin. Agreement between methods doesn't show that they're right.", "quantities": [{"quantity": "the free-energy barrier at 25 °C, in kJ/mol, as the largest rise from the separate reactants, their complex or an intermediate", "methods_and_checks": ["Each cluster is a free molecule, whose name gives the bond that breaks after a dash, or as atoms 1 and 2 of its SMILES, and one step's rate isn't a film's etch rate. The functionals' values are def2-TZVPD single points by PySCF 2.15.1, in SMD water unless another continuum is named, on B3LYP-D4's structures, which a learned potential proposed, and with B3LYP-D4's vibrations. Any CCSD(T) is Psi4 1.11's DLPNO, with MP2's correction to the basis limit and ωB97M-V's solvation. The separate reactants are the cluster alone, and the etchant with its waters, each at 1 mol/L but for water, which is pure. Every method's barrier is along the path whose top is the lowest found by ωB97M-V, though it may start from a minimum beside that path, and every method's highest free energy is on that same path, which needn't be the lowest by the other methods. These calculations missed their check against measurements. ωB97M-V's barriers are 13 kJ/mol (17%) off on average for molecules in water, and order 49 of 53 clearly different pairs rightly, but its differences are about as far off as the measured ones are large. Against films' etch rates it's 27 kJ/mol (30%) off for Si, Ge and their compounds, and 44 (54%) too low for metals' oxides. It orders only 24 of 35 clear pairs of films rightly, and wrongly makes nitride faster than silica in dilute HF, and Ge slower than Si in H₂O₂.", "The etchant's parts start together, and the cost of bringing them together from a dilute bath is left out."]}, {"quantity": "the path's highest free energy above the separate reactants at 25 °C, in kJ/mol", "methods_and_checks": ["Each cluster is a free molecule, whose name gives the bond that breaks after a dash, or as atoms 1 and 2 of its SMILES, and one step's rate isn't a film's etch rate. The functionals' values are def2-TZVPD single points by PySCF 2.15.1, in SMD water unless another continuum is named, on B3LYP-D4's structures, which a learned potential proposed, and with B3LYP-D4's vibrations. Any CCSD(T) is Psi4 1.11's DLPNO, with MP2's correction to the basis limit and ωB97M-V's solvation. The separate reactants are the cluster alone, and the etchant with its waters, each at 1 mol/L but for water, which is pure. Every method's barrier is along the path whose top is the lowest found by ωB97M-V, though it may start from a minimum beside that path, and every method's highest free energy is on that same path, which needn't be the lowest by the other methods. These calculations missed their check against measurements. ωB97M-V's barriers are 13 kJ/mol (17%) off on average for molecules in water, and order 49 of 53 clearly different pairs rightly, but its differences are about as far off as the measured ones are large. Against films' etch rates it's 27 kJ/mol (30%) off for Si, Ge and their compounds, and 44 (54%) too low for metals' oxides. It orders only 24 of 35 clear pairs of films rightly, and wrongly makes nitride faster than silica in dilute HF, and Ge slower than Si in H₂O₂.", "The etchant's parts start together, and the cost of bringing them together from a dilute bath is left out."], "members": [{"member": "Si(NH₂)₃–NHSiH₃", "ωB97M-V": 5.8, "PBE0-D3(BJ)": 3.6, "r²SCAN-D4": -1.4, "LC-ωPBE-D3(BJ)": 2.2, "ωB97M-V in C-PCM": 26.4}, {"member": "Si(OSiH₃)₃–NHSiH₃", "ωB97M-V": 55.8, "PBE0-D3(BJ)": 59.0, "r²SCAN-D4": 50.8, "LC-ωPBE-D3(BJ)": 53.0, "ωB97M-V in C-PCM": 71.1}], "agreement": {"margin": 4.0, "all methods": {"on_each_member's_sign": {"agree": 1, "disagree": 0, "too_close_to_tell": 1}, "on_each_pair's_order": {"agree": 1, "disagree": 0}}, "PBE0-D3(BJ) against ωB97M-V": {"on_each_member's_sign": {"agree": 1, "disagree": 0, "too_close_to_tell": 1}, "on_each_pair's_order": {"agree": 1, "disagree": 0}, "mean_difference": 0.5, "mean_absolute_difference_as_percent_of_the_mean_size": 8.8, "mean_absolute_difference_in_changes_between_members_as_percent_of_their_mean_size": 10.8}, "r²SCAN-D4 against ωB97M-V": {"on_each_member's_sign": {"agree": 1, "disagree": 0, "too_close_to_tell": 1}, "on_each_pair's_order": {"agree": 1, "disagree": 0}, "mean_difference": -6.1, "mean_absolute_difference_as_percent_of_the_mean_size": 19.8, "mean_absolute_difference_in_changes_between_members_as_percent_of_their_mean_size": 4.4}, "LC-ωPBE-D3(BJ) against ωB97M-V": {"on_each_member's_sign": {"agree": 1, "disagree": 0, "too_close_to_tell": 1}, "on_each_pair's_order": {"agree": 1, "disagree": 0}, "mean_difference": -3.2, "mean_absolute_difference_as_percent_of_the_mean_size": 10.4, "mean_absolute_difference_in_changes_between_members_as_percent_of_their_mean_size": 1.6}, "ωB97M-V in C-PCM against ωB97M-V": {"on_each_member's_sign": {"agree": 2, "disagree": 0}, "on_each_pair's_order": {"agree": 1, "disagree": 0}, "mean_difference": 17.9, "mean_absolute_difference_as_percent_of_the_mean_size": 58.3, "mean_absolute_difference_in_changes_between_members_as_percent_of_their_mean_size": 10.6}}}]}